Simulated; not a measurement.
{"property": "cleavage with guests", "host": "Ir", "host_structure": "fcc", "plane": "(1 1 1)", "guest": "Se on Ir sites", "coverage": "3.91 per nm², which is 1 in 4 of the plane's own cells", "series": ["The cleavage of fcc Ir on (1 1 1), with guests on Ir sites, 1 in 4 cells", "The cleavage of fcc Ir on (1 1 1), with Se on Ir sites"], "definition": "The guests lie in an ordered sheet at the cut. The work of separation is the energy to part the crystal at a cut, per unit area, and so is the sum of the two new faces' energies. The rigid one moves the two sides apart with no atom relaxed, and the traction is its slope with the opening. The relaxed work's change for each guest is the guest's energy on the new face less that in the crystal, which is the segregation energy in Rice and Wang's theory of embrittlement. A negative one weakens the crystal. The number of guests is fixed, as in a fast fracture, and every cell is neutral. The relaxed work takes them from their lowest form in the crystal to their lowest on a face, and the rigid one parts the crystal as it has relaxed around them. The rigid values are those of one cut. The cut one layer further along, or one that leaves the guests on the other half, can be weaker. Other defects of the same atoms in the crystal, such as an interstitial guest beside a vacancy, weren't searched, and may be lower. The z axis is the plane's normal, so a slab's upper face is (1 1 1).", "method": "r²SCAN in VASP 6.6.1 (a patched build), on 28 sites that are 15.5 Å thick, in a cell of 5.44 × 5.44 Å at 60°, with about 12.5 Å of vacuum once they're apart. The learned potential PET-MAD ranked the plane's cuts, of which r²SCAN's lowest was taken, and searched the clean faces for a reconstruction in this cell. It then relaxed the guest from the faces' outermost Ir sites, and from each sort of Ir site in the crystal, in 22 relaxations. r²SCAN relaxed the lowest forms, and every value and structure here is DFT's. In the crystal the plane's lattice and the cell's lean were held, and its height relaxed on the coarser mesh, so the traction at no opening isn't quite zero. The guest was given no moment of its own in its relaxations. In the guest's relaxations, the host's own atoms were given moments only on a face whose clean form has some. Proposed forms in which a layer peels off, or a whole dense plane of a clean face slides onto other sites, were left out, since in a metastable crystal they begin another phase. The slab's middle, with 4 of its atoms, was held as in the crystal. The rest was relaxed on 25 k-points, and the energy is on 75 k-points, with Methfessel–Paxton smearing of 0.16 eV and, where its faces differ, a dipole correction. A relaxation had that only if the slab has a gap and its two vacuum levels differ by over 1 eV. The closed cell has the same points in the plane, and its cut was opened by lengthening its third vector, with fewer points along that as it opens, which can move the curve's tail by up to 3% of the work. All values are from plane waves to 600 eV and the PAW datasets Ir_sv_GW and Se_GW. Stresses were corrected for the basis's Pulay stress. Moments, parallel on each face, were tried on any d elements among the atoms that lose bonds. A magnetic state is given if it's over 4 meV lower, so where moments are just setting in, a traction can be too high by a few per cent of the peak. PBEsol, RPBE and r²SCAN+rVV10 repeated the key energies, and the traction at r²SCAN's peak, as single points on its structures, strained to their own lattices, but for r²SCAN+rVV10, which is on r²SCAN's. The other functionals had the starting moments of r²SCAN's magnetic states, and tried no others. Bader's charges are from critic2. Neighbours are listed out to 3.32 Å, or to 1.22 times the nearest one's distance if that is more, and gaps are those on the k-mesh. There is no spin–orbit coupling, zero-point motion or temperature.", "known_errors": "On the cases calculated so far, the main method missed its check against published measurements, most of them taken from abstracts or at second hand: against solutes' measured enthalpies of segregation to elements' surfaces, the sign was right in 63 of 69. The size was off by 85% (0.33 eV) at the median of 30, and typically 1.7 times the measured one, and the order was right in 87% of the pairs whose measurements differ by over 30%. In a few tests, a finer k-mesh, a thicker slab or single points in a second code, our DFT code, moved a guest's change in the relaxed work by about 0.01 eV, or under 1% of its cell's work. A harder search of 9 random cases moved none by over 0.01 eV. Those forms are included, but a face, or a guest on a site, may have a lower one too. The changes in the rigid work and the traction depend far more on the guest's form, and on how it lies to the cut: with N in AlN, two equally low forms give the first as 0.0 and −1.0 eV. ", "change_in_the_relaxed_work_eV_per_guest": {"r2SCAN": -2.92, "PBEsol": -2.44, "RPBE": -2.58, "r2SCAN+rVV10": -2.94}, "agreement_on_that_change": "The methods agree on the sign. They span 0.5 eV, or 18% of their mean size.", "change_in_the_relaxed_work_percent": {"r2SCAN": -36.3, "PBEsol": -28.9, "RPBE": -38.1, "r2SCAN+rVV10": -31.2}, "change_in_the_rigid_work_eV_per_guest": {"r2SCAN": -1.77, "PBEsol": -1.67, "RPBE": -1.58, "r2SCAN+rVV10": -1.85}, "change_in_the_peak_traction_percent": {"r2SCAN": -24.8, "PBEsol": -22.1, "RPBE": -24.3, "r2SCAN+rVV10": -23.7}, "agreement_on_the_traction's_change": "The methods agree on the sign. They span 2.7 percentage points, or 11% of their mean size.", "relaxed_work_of_separation_J_per_m2": {"with_guests": {"r2SCAN": 3.21, "PBEsol": 3.79, "RPBE": 2.57, "r2SCAN+rVV10": 4.06}, "clean": {"r2SCAN": 5.04, "PBEsol": 5.33, "RPBE": 4.15, "r2SCAN+rVV10": 5.9}}, "peak_traction_GPa": {"with_guests": {"r2SCAN": 31.9, "PBEsol": 34.8, "RPBE": 28.2, "r2SCAN+rVV10": 34.4}, "clean": {"r2SCAN": 42.5, "PBEsol": 44.7, "RPBE": 37.3, "r2SCAN+rVV10": 45.1}}, "cut": {"bonds_broken_in_the_cell": "12 Ir–Ir of 2.72 Å", "outermost_atoms": "4 Ir on both faces", "gap_between_its_atomic_planes_ang": 2.22}, "perfect_crystal_r2SCAN": {"space_group": "Fm-3m (225)", "conventional_cell_to_which_the_indices_refer": {"a_ang": 3.843}, "atoms": [{"element": "Ir", "neighbours_ang": "12 Ir at 2.718", "bader_charge_e": 0.0}]}, "guest_in_the_crystal_r2SCAN": {"distance_from_the_cut's_middle_ang": 1.12, "neighbours_ang": "1 Ir at 2.433, 1 Ir at 2.523, 1 Ir at 2.546, 1 Ir at 2.568, 1 Ir at 2.594, 1 Ir at 2.795, 1 Ir at 2.857, 1 Ir at 2.940, 1 Ir at 2.958, 2 Ir at 3.007, 1 Ir at 3.037", "bader_charge_e": 0.25, "expansion_along_the_normal_on_the_coarser_mesh_ang": 0.11, "that_on_the_finer_mesh_estimated_from_its_remaining_stress_ang": 0.09, "starts_on_the_coarser_mesh": [{"start": "one of the search's", "energy_eV": 0.14, "distance_from_the_cut's_middle_ang": 1.14, "neighbours_ang": "6 Ir at 2.718, 6 Ir at 2.774"}, {"start": "one of the search's", "ended": "as the one given"}], "structure": {"cell_ang": [[5.435, 0.0, 0.0], [2.718, 4.707, 0.0], [-2.718, -1.569, 15.647]], "atoms_ang": ["Ir 1.363 0.759 1.110", "Ir 2.720 1.549 3.377", "Ir 4.076 2.335 5.606", "Ir 5.426 3.114 7.830", "Ir 6.791 3.903 10.010", "Ir 8.166 4.693 12.266", "Ir 2.727 3.116 1.171", "Ir 4.076 3.905 3.370", "Ir 5.426 4.692 5.606", "Ir 6.791 5.473 7.835", "Ir 8.157 6.257 10.059", "Ir 9.531 7.070 12.247", "Ir 10.869 7.823 14.550", "Ir 4.094 0.739 1.184", "Ir 5.440 1.547 3.371", "Ir 6.791 2.333 5.601", "Ir 8.149 3.119 7.833", "Ir 9.513 3.903 10.066", "Ir 10.902 4.679 12.248", "Ir 12.100 5.471 14.539", "Ir 5.466 3.129 1.188", "Ir 6.789 3.903 3.426", "Ir 8.149 4.688 5.602", "Ir 9.512 5.472 7.828", "Ir 10.877 6.259 10.063", "Ir 12.236 7.047 12.322", "Ir 13.592 7.820 14.526", "Se 9.098 5.455 14.564"]}}, "guest_on_a_face_r2SCAN": {"face": "upper", "height_over_the_host's_outermost_atom_ang": 1.34, "neighbours_ang": "1 Ir at 2.357, 1 Ir at 2.520, 1 Ir at 2.561", "bader_charge_e": -0.09, "work_function_eV": {"upper_face": 5.1, "lower_face": 5.53}, "starts_on_the_coarser_mesh": [{"start": "one of the search's", "ended": "as the one given"}], "structure": {"cell_ang": [[5.435, 0.0, 0.0], [2.718, 4.707, 0.0], [0.0, 0.0, 25.8]], "atoms_ang": ["Ir 1.354 0.783 6.300", "Ir 2.713 1.568 8.458", "Ir 4.071 2.352 10.675", "Ir 5.435 3.138 12.907", "Ir 6.807 3.918 15.112", "Ir 8.165 4.670 17.349", "Ir 2.712 3.139 6.298", "Ir 4.074 3.922 8.463", "Ir 5.431 4.707 10.671", "Ir 6.794 5.492 12.907", "Ir 8.157 6.281 15.139", "Ir 9.488 7.036 17.354", "Ir 10.732 7.647 19.519", "Ir 4.074 0.784 6.299", "Ir 5.428 1.565 8.463", "Ir 6.788 2.349 10.670", "Ir 8.153 3.138 12.907", "Ir 9.528 3.926 15.127", "Ir 10.861 4.714 17.305", "Ir 12.456 5.552 19.464", "Ir 5.428 3.134 6.300", "Ir 6.789 3.920 8.466", "Ir 8.151 4.706 10.672", "Ir 9.512 5.492 12.907", "Ir 10.874 6.275 15.127", "Ir 12.223 7.064 17.372", "Ir 13.466 8.069 19.501", "Se 10.560 5.474 20.863"]}}, "clean_slab_r2SCAN": {"work_function_eV": 5.52, "largest_move_from_the_crystal's_sites_ang": 0.06}, "rigid_opening_with_guests_r2SCAN": {"columns": ["opening_ang", "energy_J_per_m2", "traction_GPa"], "rows": ["0 | 0.0 | 0.39", "0.25 | 0.423 | 27.7", "0.45 | 1.038 | 31.9", "0.65 | 1.658 | 29.4", "0.9 | 2.318 | 23.3", "1.4 | 3.185 | 12.2", "2.2 | 3.76 | 3.75", "apart | 4.01 | –"]}, "rigid_opening_clean_r2SCAN": {"columns": ["opening_ang", "energy_J_per_m2", "traction_GPa"], "rows": ["0 | 0.0 | 0.13", "0.25 | 0.559 | 36.9", "0.45 | 1.374 | 42.5", "0.65 | 2.193 | 38.8", "0.9 | 3.059 | 30.3", "1.4 | 4.162 | 15.0", "2.2 | 4.844 | 4.21", "apart | 5.117 | –"]}, "run_times": ["r²SCAN relaxation of the crystal, in VASP (1 atoms): 229 s on 16 vCPUs (AMD EPYC).", "a search of cuts and their faces on the learned potential PET-MAD (7 atoms): 72 s on 16 vCPUs (Intel Xeon).", "r²SCAN relaxation of a slab, in VASP (7 atoms): 129 s on 16 vCPUs (AMD EPYC).", "r²SCAN trial of moments, in VASP (7 atoms): 237 s on 16 vCPUs (Intel Xeon).", "r²SCAN relaxation of a slab, from a shake, in VASP (7 atoms): 463 s on 16 vCPUs (Intel Xeon).", "a search of faces in a wider cell on the learned potential PET-MAD (28 atoms): 228 s on 16 vCPUs (AMD EPYC).", "r²SCAN relaxation of a slab, in VASP, 2 runs (28 atoms): 318 to 2,731 s each on 32 vCPUs (AMD EPYC).", "r²SCAN trial of moments, in VASP (28 atoms): 802 s on 32 vCPUs (AMD EPYC).", "r²SCAN relaxation of a slab, from a shake, in VASP (28 atoms): 2,228 s on 32 vCPUs (AMD EPYC).", "a search of a guest's sites on the learned potential PET-MAD (28 atoms): 139 s on 16 vCPUs (Intel Xeon).", "r²SCAN single point of the closed cell, in VASP, 3 runs (28 atoms): 291 to 2,708 s each on 32 vCPUs (AMD EPYC, Intel Xeon).", "r²SCAN single point of a slab, in VASP, 4 runs (28 atoms): 867 to 13,784 s each on 32 vCPUs (AMD EPYC, Intel Xeon).", "r²SCAN single point of a partly opened cut, in VASP, 12 runs (28 atoms): 610 to 8,104 s each on 32 vCPUs (AMD EPYC, Intel Xeon).", "PBEsol relaxation of the crystal, in VASP (1 atoms): 30 s on 16 vCPUs (AMD EPYC).", "PBEsol single point of the closed cell, in VASP, 2 runs (28 atoms): 295 to 1,928 s each on 32 vCPUs (AMD EPYC).", "PBEsol single point of a slab, in VASP, 4 runs (28 atoms): 320 to 1,980 s each on 32 vCPUs (AMD EPYC, Intel Xeon).", "PBEsol single point of a partly opened cut, in VASP, 2 runs (28 atoms): 283 to 1,381 s each on 32 vCPUs (Intel Xeon).", "RPBE relaxation of the crystal, in VASP (1 atoms): 33 s on 16 vCPUs (AMD EPYC).", "RPBE single point of the closed cell, in VASP, 2 runs (28 atoms): 279 to 1,601 s each on 32 vCPUs (AMD EPYC).", "RPBE single point of a slab, in VASP, 4 runs (28 atoms): 313 to 3,935 s each on 32 vCPUs (AMD EPYC, Intel Xeon).", "RPBE single point of a partly opened cut, in VASP, 2 runs (28 atoms): 412 to 1,484 s each on 32 vCPUs (AMD EPYC).", "r²SCAN+rVV10 single point of the closed cell, in VASP, 2 runs (28 atoms): 389 to 2,835 s each on 32 vCPUs (Intel Xeon).", "r²SCAN+rVV10 single point of a slab, in VASP, 4 runs (28 atoms): 949 to 4,850 s each on 32 vCPUs (AMD EPYC, Intel Xeon).", "r²SCAN+rVV10 single point of a partly opened cut, in VASP, 2 runs (28 atoms): 936 to 5,378 s each on 32 vCPUs (AMD EPYC, Intel Xeon).", "r²SCAN relaxation of the crystal with its guest, in VASP, 2 runs (28 atoms): 842 to 1,481 s each on 32 vCPUs (AMD EPYC)."]}